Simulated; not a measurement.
{"property": "how strain changes a point defect's energies", "host": "wurtzite GaN", "formula": "GaN", "defect": "B on a site of Ga paired with Ca on a site of Ga", "symbol": "B_Ga–Ca_Ga", "method": "Plane-wave PAW DFT, in a supercell of 300 sites with one k-point at Γ, Gaussian smearing of 0.01 eV and no symmetry, at 0 K and without vibrations, dispersion or spin–orbit coupling. Each charge starts from its own lowest site, structure and spin, which a search of many sites, rebonded shapes and random moves had found in r²SCAN and HSE06, without strain and with an older build. HSE06 relaxed the atoms to 0.005 eV/Å without strain, and to 0.01 at each strain of the series. DD-r²SCAN and r²SCAN each moved the atoms again, without strain. Each method has its own lattice and elastic constants, and its cutoff's middle is 510 eV in HSE06, 570 eV in DD-r²SCAN and 570 eV in r²SCAN. DD-r²SCAN is a dielectric-dependent global hybrid on r²SCAN, whose 18.4% of exact exchange is the inverse of r²SCAN's optical permittivity. G₀W₀ gives only the slope of the host's gap, on r²SCAN's orbitals and lattice and among 6×6×2 k-points, and warned that its gap or screening isn't converged. Each relaxed cell was searched for lower electronic states, with an open shell's net spin held. A strained one starts from the unstrained structure and magnetic order, so another form may come lower under strain. Dipoles come from the stress less the perfect supercell's, averaged over the defect's own symmetry. Charged formation energies have Kumagai and Oba's correction, with r²SCAN's static permittivity and its slope in the strain. Their dipoles take the band edge's own slope, in place of the program's estimated offset.", "known_error": "Against measurements, and as a share of their mean size, HSE06 missed the volumes of 12 dopants in Si, Ge, GaAs and diamond by 20% on average, the pressure shifts of 16 levels in Si, Ge, GaAs and InP by 19%, and the traceless dipoles of 6 defects in Si and diamond by 26%, with every clear sign right. Most of those levels' shifts are largely the band's own. No other host was checked, and so no oxide or nitride.", "definitions": "Strain and stress are positive in tension. The conventional cell's a lies along x and its b in the plane of x and y, and tensors are listed as xx, yy, zz, yz, xz and xy. The elastic dipole is minus the formation energy's slope in the strain, with the atoms' chemical potentials fixed. The relaxation volume is that energy's slope in the pressure, where 1 Å³ is 6.24 meV/GPa. It's the crystal's change of volume at a fixed number of sites. An atom's listed neighbours are only its nearest, and may leave out bonds that are over about a tenth longer. A charged defect's values depend on where its electrons go, and have the Fermi level tied to the valence band's top unless they name the conduction band. Where a strain splits either edge, dipoles and slopes take its mean, while the series takes the highest valence state and the lowest conduction one. Under biaxial strain the crystal is a film on the named plane with a free face, and under uniaxial stress a bar along the named direction with free sides, both by linear elasticity. Slopes are for the printed orientation under each equivalent plane or direction. The series takes at each sign the one that lowers the energy most, as if the defect could turn. Each charge is oriented and turned by itself, so the difference of two charges' printed slopes needn't be a level's. The values hold only for the printed form and its copies under the host's symmetry. Any form on an unlike site or along an unlike bond (basal instead of along c, or the reverse) wasn't strained, though it can lie close in energy and have slopes of the other sign.", "notes": ["By the search it can also take the charge +1, at which it wasn't strained.", "At a biaxial strain of -2% in HSE06, the charge -1 may have changed its form, as an atom moved 0.47 Å and its energy is 118 meV lower than the stresses account for."], "host_crystal": {"space_group": "P6_3mc", "a_b_c_Å": {"HSE06": [3.185, 3.185, 5.178], "DD-r²SCAN": [3.171, 3.171, 5.157], "r²SCAN": [3.184, 3.184, 5.184]}, "volume_per_atom_Å3": {"HSE06": 11.37, "DD-r²SCAN": 11.23, "r²SCAN": 11.38}, "bulk_modulus_GPa": {"HSE06": 199, "DD-r²SCAN": 209, "r²SCAN": 196}, "elastic_constants_in_HSE06_GPa": {"C11": 368, "C12": 134, "C13": 96, "C33": 402, "C44": 101, "C66": 117}, "band_gap_eV": {"HSE06": 3.22, "DD-r²SCAN": 3.81, "r²SCAN": 2.37}, "gap_under_pressure_meV_per_GPa": {"HSE06": 38.6, "DD-r²SCAN": 37.6, "r²SCAN": 35.7, "G₀W₀": 46.2}, "dipole_to_add_per_unit_charge_for_the_conduction_band_in_HSE06_eV": [5.9, 5.9, 11.2, 0.0, 0.0, 0.0]}, "states": [{"charge": 0, "net_spin_μB": 1, "structure_in_HSE06": {"point_group_within_0.04_Å": "m", "in_words": "One B has 3 N at 1.44 to 1.54 Å, and lies 0.66 Å from a site of Ga, which in the perfect crystal has 4 neighbours at a mean 1.95 Å. One Ca has 4 N at 2.22 to 2.29 Å and 4 Ga at 3.14 to 3.17 Å, and lies 0.23 Å from a site of Ga, which in the perfect crystal has 4 neighbours at a mean 1.95 Å. The host's other largest moves are N by 0.59 Å and N by 0.30 Å. The largest moments, in μB, are 0.74 on N.", "nearest_atoms_Å": ["B 0.00 -1.17 -1.14", "Ca 0.00 1.17 1.14", "N 0.00 -0.96 0.28", "N 1.34 -1.43 -1.84", "N -1.34 -1.43 -1.84", "N 1.79 2.35 0.60", "N -1.79 2.35 0.60", "N 0.00 1.31 3.41", "N 0.00 1.62 -1.97", "Ga 1.60 -1.53 1.25", "Ga -1.60 -1.53 1.25", "Ga 1.69 2.32 -1.27", "Ga -1.69 2.32 -1.27"]}, "Bader_charges_and_volumes_in_HSE06": "B +2.22 e and 2.2 Å³; Ca +1.48 e and 11.8 Å³; the perfect host's Ga +1.69 e and 9.1 Å³; the perfect host's N -1.69 e and 13.7 Å³", "elastic_dipole_eV": {"HSE06": [1.8, 15.4, 1.7, -1.9, 0.0, 0.0], "DD-r²SCAN": [2.2, 16.0, 2.0, -1.7, 0.0, 0.0], "r²SCAN": [1.6, 14.5, 1.1, -1.6, 0.0, 0.0]}, "relaxation_volume_Å3": {"HSE06": 5.0, "DD-r²SCAN": 5.2, "r²SCAN": 4.7}, "slopes_of_the_formation_energy": {"meV_per_%_of_biaxial_strain": {"(0 0 1)": {"HSE06": -164, "DD-r²SCAN": -172, "r²SCAN": -155}}, "meV_per_%_of_strain_under_uniaxial_stress": {"[1 0 0]": {"HSE06": 34, "DD-r²SCAN": 33, "r²SCAN": 33}, "[1 1 0], [0 1 0]": {"HSE06": -101, "DD-r²SCAN": -104, "r²SCAN": -95}}}}, {"charge": -1, "net_spin_μB": 0, "structure_in_HSE06": {"point_group_within_0.1_Å": "m", "in_words": "One B has 3 N at 1.45 to 1.55 Å, and lies 0.58 Å from a site of Ga, which in the perfect crystal has 4 neighbours at a mean 1.95 Å. One Ca has 4 N at 2.21 to 2.33 Å and 4 Ga at 3.05 to 3.15 Å, and lies 0.32 Å from a site of Ga, which in the perfect crystal has 4 neighbours at a mean 1.95 Å. The host's other largest moves are N by 0.60 Å.", "nearest_atoms_Å": ["B 0.00 -1.13 -1.10", "Ca 0.00 1.13 1.10", "N 0.00 -1.03 0.35", "N 1.35 -1.47 -1.78", "N -1.35 -1.47 -1.78", "N 1.81 2.33 0.65", "N -1.81 2.33 0.65", "N 0.00 1.26 3.42", "Ga 1.60 -1.57 1.31", "Ga -1.60 -1.57 1.31", "Ga 1.60 2.24 -1.25", "Ga -1.60 2.24 -1.25"]}, "Bader_charges_and_volumes_in_HSE06": "B +2.22 e and 2.1 Å³; Ca +1.48 e and 11.6 Å³", "elastic_dipole_eV": {"HSE06": [-1.9, 12.8, -2.4, -1.8, 0.0, 0.0], "DD-r²SCAN": [-1.6, 13.5, -2.3, -1.7, 0.0, 0.0], "r²SCAN": [-2.1, 12.2, -2.5, -1.7, 0.0, 0.0]}, "relaxation_volume_Å3": {"HSE06": 2.3, "DD-r²SCAN": 2.4, "r²SCAN": 2.1}, "relaxation_volume_with_the_Fermi_level_at_the_conduction_band_Å3": {"HSE06": -3.9, "DD-r²SCAN": -3.6, "r²SCAN": -3.7}, "slopes_of_the_formation_energy": {"meV_per_%_of_biaxial_strain": {"(0 0 1)": {"HSE06": -121, "DD-r²SCAN": -130, "r²SCAN": -113}}, "meV_per_%_of_strain_under_uniaxial_stress": {"[1 0 0]": {"HSE06": 56, "DD-r²SCAN": 56, "r²SCAN": 57}, "[1 1 0], [0 1 0]": {"HSE06": -90, "DD-r²SCAN": -94, "r²SCAN": -85}}}}], "levels": [{"transition": "(0/-1)", "above_the_valence_band_eV": {"HSE06": 1.1, "DD-r²SCAN": 1.37, "r²SCAN": 0.61}, "growth_of_its_distance_from_the_valence_band_meV_per_GPa": {"HSE06": -17, "DD-r²SCAN": -17, "r²SCAN": -16}, "growth_of_its_distance_from_the_conduction_band_meV_per_GPa": {"HSE06": 56, "DD-r²SCAN": 55, "r²SCAN": 52}}], "agreement_of_the_methods": "Each of the defect's volumes and slopes has 3 methods. Of the 11 that aren't close to zero, they agree on every sign, and their range is a median 9% of the largest size. They agree on the order of the charges' volumes.", "series_in_HSE06": {"hydrostatic_pressure": {"volume_change_%": [-1.5, 0.0, 1.5], "pressure_GPa": [3.09, 0.0, -2.88], "band_gap_eV": [3.341, 3.225, 3.11], "charge_0": {"change_in_formation_energy_meV": [91, 0, -97], "mean_distance_from_B_to_its_3_nearest_N_Å": [1.5, 1.505, 1.51], "mean_distance_from_Ca_to_its_4_nearest_N_Å": [2.236, 2.25, 2.263]}, "charge_-1": {"change_in_formation_energy_meV": [35, 0, -48], "mean_distance_from_B_to_its_3_nearest_N_Å": [1.519, 1.52, 1.523], "mean_distance_from_Ca_to_its_4_nearest_N_Å": [2.244, 2.259, 2.273]}, "(0/-1)_above_the_valence_band_eV": [1.044, 1.099, 1.148]}, "biaxial_strain_on_(0 0 1)": {"strain_%": [-2.0, -1.0, 0.0, 1.0, 2.0], "stress_GPa": [-9.77, -4.71, 0.0, 4.37, 8.4], "volume_change_per_unit_strain": 1.52, "band_gap_eV": [3.321, 3.282, 3.225, 3.094, 2.944], "rise_of_the_valence_top_beyond_its_mean_slope_meV": [15, 4, 0, 62, 137], "charge_0": {"change_in_formation_energy_meV": [267, 149, 0, -177, -379], "mean_distance_from_B_to_its_3_nearest_N_Å": [1.495, 1.5, 1.505, 1.51, 1.514], "mean_distance_from_Ca_to_its_4_nearest_N_Å": [2.219, 2.234, 2.25, 2.266, 2.283]}, "charge_-1": {"change_in_formation_energy_meV": [-52, 92, 0, -201, -446], "mean_distance_from_B_to_its_3_nearest_N_Å": [1.608, 1.528, 1.52, 1.521, 1.523], "mean_distance_from_Ca_to_its_4_nearest_N_Å": [2.209, 2.238, 2.259, 2.279, 2.299]}, "(0/-1)_above_the_valence_band_eV": [0.781, 1.042, 1.099, 1.075, 1.032]}, "uniaxial_stress_along_[1 0 0]_unless_another_is_named": {"strain_%": [-1.0, 0.0, 1.0], "stress_GPa": [-3.15, 0.0, 3.02], "volume_change_per_unit_strain": 0.52, "band_gap_eV": [3.206, 3.225, 3.166], "rise_of_the_valence_top_beyond_its_mean_slope_meV": [39, 0, 36], "charge_0": {"direction": ["[1 0 0]", null, "[1 1 0]"], "change_in_formation_energy_meV": [-39, 0, -108], "mean_distance_from_B_to_its_3_nearest_N_Å": [1.501, 1.505, 1.506], "mean_distance_from_Ca_to_its_4_nearest_N_Å": [2.246, 2.25, 2.256]}, "charge_-1": {"direction": ["[1 0 0]", null, "[1 1 0]"], "change_in_formation_energy_meV": [-99, 0, -133], "mean_distance_from_B_to_its_3_nearest_N_Å": [1.515, 1.52, 1.518], "mean_distance_from_Ca_to_its_4_nearest_N_Å": [2.255, 2.259, 2.267]}, "(0/-1)_above_the_valence_band_eV": [1.039, 1.099, 1.075]}}, "run_times": ["HSE06 relaxation and search for lower states of the perfect supercell, in the DFT code (300 atoms): 44 s on one H100.", "HSE06 relaxation and search for lower states, in the DFT code, 3 runs (300 atoms): 49 to 61 s each on one H100.", "HSE06 relaxations and searches for lower states under strain of the perfect supercell, in the DFT code, 4 runs (300 atoms): 83 to 145 s each on one H200.", "HSE06 relaxations and searches for lower states under strain, in the DFT code, 2 runs (300 atoms): 331 to 342 s each on one H100.", "DD-r²SCAN relaxation and search for lower states of the perfect supercell, in the DFT code (300 atoms): 58 s on one H200.", "DD-r²SCAN relaxation and search for lower states, in the DFT code, 2 runs (300 atoms): 67 to 69 s each on one H100.", "r²SCAN relaxation and search for lower states of the perfect supercell, in the DFT code (300 atoms): 103 s on 32 vCPUs (AMD EPYC).", "r²SCAN relaxation and search for lower states, in the DFT code, 2 runs (300 atoms): 133 to 264 s each on 32 vCPUs (AMD EPYC 9755, Intel Xeon 6975P-C)."]}